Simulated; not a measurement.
{"material": "amorphous Si₉₀Al₁₀ oxynitride with 35% N", "family": "silicate, aluminate and oxynitride glasses", "design": {"Al": 10, "Mg": 0, "Sr": 0, "La": 0, "Y": 0, "Sc": 0, "Ta": 0, "Ti": 0, "nitrogen": 35}, "nominal_atomic_percent": {"Si": 33.84, "Al": 3.76, "O": 40.56, "N": 21.84}, "method": "One small cell of this glass, which a learned potential quenched from the melt. r²SCAN in the DFT code relaxed the atoms without spin, in a cell whose volume the potential had set, and HSE06 was run on the result. A gap lies between a cell's highest filled and lowest empty levels at Γ, so tail and defect states count. The formation energy is from the elements' crystals and O₂ and N₂ molecules, with no correction. The quench is many orders of magnitude faster than any real melt's, and the glass has no hydrogen or pores, so a deposited film may be denser or lighter. This composition may crystallise, unmix or lose nitrogen when it is really melted.", "check_against_measurements": "None of these values has been checked against measurements.", "atoms_in_the_cell": {"Al": 3, "N": 17, "O": 31, "Si": 26}, "shows_crystalline_order": false, "formation_energy_ev_per_atom": -2.203, "r2scan_gap_ev": 4.296, "hse06_gap_ev": 5.296, "relaxation": {"converged": true, "steps": 4, "energy_change_ev": -0.07, "largest_force_left_ev_per_angstrom": 0.052}, "structure_from_the_learned_potential": {"cubic_cell_side_angstrom": 9.925, "positions_angstrom": {"Al": [[3.045, 5.249, 5.611], [4.237, 6.403, 0.807], [1.062, 6.255, 7.427]], "N": [[7.529, 2.164, 0.198], [0.622, 2.615, 3.46], [2.5, 5.915, 0.975], [1.572, 6.353, 5.741], [4.151, 0.969, 8.569], [8.084, 3.413, 2.44], [9.454, 5.211, 4.219], [1.832, 2.164, 7.267], [1.727, 8.574, 0.821], [3.767, 4.446, 7.16], [2.896, 3.28, 9.634], [9.208, 9.586, 9.333], [9.074, 2.376, 8.338], [7.305, 7.53, 0.076], [5.337, 6.78, 2.243], [4.598, 8.563, 0.502], [7.695, 8.378, 7.09]], "O": [[5.25, 0.012, 4.526], [8.174, 4.88, 9.518], [0.588, 4.035, 1.172], [2.044, 3.922, 4.838], [9.556, 3.107, 5.936], [3.09, 0.05, 5.963], [7.801, 0.006, 4.728], [6.47, 1.485, 2.875], [5.01, 8.419, 7.517], [3.283, 0.972, 1.16], [3.193, 9.212, 3.106], [9.876, 1.528, 1.132], [6.644, 5.125, 4.057], [5.231, 2.702, 0.966], [6.564, 9.799, 9.071], [9.677, 0.435, 6.453], [1.23, 4.705, 8.103], [1.894, 9.643, 8.303], [4.136, 5.715, 4.412], [1.059, 7.108, 3.071], [3.305, 1.718, 4.043], [2.924, 3.597, 2.298], [6.377, 3.692, 8.082], [0.525, 7.544, 8.337], [7.96, 6.043, 2.088], [6.051, 6.054, 7.126], [4.942, 5.526, 9.437], [6.843, 8.985, 2.434], [6.006, 7.487, 5.004], [9.478, 7.983, 5.06], [9.856, 6.696, 0.667]], "Si": [[0.864, 8.845, 9.234], [7.749, 3.396, 8.92], [8.333, 6.214, 0.529], [2.319, 2.845, 3.556], [3.983, 2.016, 0.108], [5.009, 9.406, 8.842], [3.168, 9.308, 1.438], [3.664, 0.188, 4.424], [2.784, 0.742, 7.438], [7.789, 8.737, 8.822], [6.176, 7.592, 6.641], [9.695, 2.886, 2.013], [5.239, 4.912, 7.976], [8.022, 4.932, 3.253], [2.206, 4.244, 0.969], [1.296, 7.019, 1.468], [8.693, 9.168, 5.859], [0.445, 6.717, 4.53], [5.514, 6.317, 3.897], [6.743, 2.487, 1.647], [6.608, 0.103, 3.667], [0.328, 3.794, 4.687], [2.463, 3.648, 8.005], [6.15, 7.989, 1.361], [0.105, 1.964, 6.999], [8.964, 1.318, 9.714]]}}, "structure_relaxed_by_dft": {"cubic_cell_side_angstrom": 9.925, "positions_angstrom": {"Al": [[3.058, 5.229, 5.608], [4.25, 6.396, 0.796], [1.067, 6.239, 7.436]], "N": [[7.52, 2.148, 0.203], [0.622, 2.626, 3.429], [2.507, 5.928, 0.977], [1.585, 6.339, 5.75], [4.15, 0.968, 8.57], [8.084, 3.445, 2.401], [9.461, 5.212, 4.211], [1.83, 2.156, 7.283], [1.724, 8.579, 0.825], [3.754, 4.465, 7.177], [2.909, 3.292, 9.638], [9.204, 9.592, 9.314], [9.07, 2.381, 8.339], [7.307, 7.535, 0.08], [5.337, 6.786, 2.25], [4.597, 8.563, 0.497], [7.679, 8.384, 7.091]], "O": [[5.256, 0.04, 4.548], [8.161, 4.869, 9.549], [0.602, 4.036, 1.155], [2.044, 3.896, 4.844], [9.571, 3.102, 5.929], [3.092, 0.042, 5.955], [7.82, 9.918, 4.72], [6.491, 1.512, 2.903], [5.003, 8.402, 7.535], [3.257, 0.972, 1.153], [3.239, 9.194, 3.102], [9.879, 1.537, 1.105], [6.655, 5.136, 4.072], [5.228, 2.678, 0.985], [6.563, 9.809, 9.074], [9.667, 0.433, 6.458], [1.214, 4.685, 8.11], [1.894, 9.619, 8.286], [4.135, 5.706, 4.401], [1.068, 7.103, 3.077], [3.298, 1.711, 4.02], [2.934, 3.634, 2.308], [6.369, 3.686, 8.083], [0.513, 7.537, 8.33], [7.955, 6.067, 2.105], [6.038, 6.051, 7.104], [4.968, 5.522, 9.436], [6.818, 9.019, 2.426], [5.988, 7.498, 5.005], [9.477, 7.964, 5.083], [9.857, 6.68, 0.667]], "Si": [[0.856, 8.833, 9.229], [7.733, 3.388, 8.925], [8.325, 6.208, 0.545], [2.317, 2.845, 3.54], [3.978, 2.019, 0.117], [5.015, 9.408, 8.838], [3.173, 9.312, 1.441], [3.67, 0.194, 4.422], [2.786, 0.734, 7.438], [7.779, 8.742, 8.822], [6.166, 7.588, 6.637], [9.695, 2.895, 1.982], [5.244, 4.915, 7.969], [8.026, 4.942, 3.252], [2.21, 4.259, 0.968], [1.29, 7.02, 1.471], [8.695, 9.159, 5.865], [0.462, 6.716, 4.54], [5.512, 6.311, 3.902], [6.747, 2.479, 1.655], [6.61, 0.111, 3.676], [0.332, 3.784, 4.67], [2.46, 3.649, 8.008], [6.147, 8.0, 1.371], [0.099, 1.964, 6.999], [8.947, 1.321, 9.707]]}}, "run_times": ["a learned potential's quench at 7 K/ps in LAMMPS, 4 melts to a run, 4 runs (399 atoms): 4,782 to 5,198 s each on 4 vCPUs (AMD EPYC).", "a learned potential's quench of 6 small cells in LAMMPS (80 atoms): 205 s on 4 vCPUs (AMD EPYC).", "r²SCAN relaxation, 6 runs (77 to 80 atoms): 11 to 76 s each on 16 vCPUs (AMD EPYC, Intel Xeon).", "r²SCAN single point, 6 runs (77 to 80 atoms): 7 to 11 s each on 16 vCPUs (Intel Xeon).", "HSE06 single point, 6 runs (77 to 80 atoms): 17 to 34 s each on 16 vCPUs (Intel Xeon)."]}